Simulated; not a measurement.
{"formula": "Ca2TiO4", "space_group": "Pnma", "property": "elastic stiffness", "method": {"name": "r²SCAN, from the stresses under strains of about 1% with the atoms relaxed, at 0 K", "program": "dft", "known_error": "In our tests of r²SCAN on semiconductors and insulators without moments, the bulk modulus was typically 6% from the measured one (167 crystals), and the shear modulus 4%, mostly too high (57)."}, "notes": ["The constants are the independent ones, in Voigt's notation, with x along a and y in the plane of a and b.", "The first three moduli are a polycrystal's, as Hill's means of Reuss's and Voigt's bounds, and they give the sound speeds and the Debye temperature. The hydrostatic bulk modulus is a single crystal's, in the limit of zero pressure. The minimum conductivity is Cahill's estimate of what vibrations alone would carry in the same solid fully disordered, at high temperature, and isn't the crystal's.", "An elastically stable crystal can still have unstable vibrations.", "The remaining notes are on the crystal's structure and ground state.", "In a wide-gap oxide of Ti, V, Nb, Ta, Mo or W, the gap in r²SCAN is typically 0 to 15% below the measured edge of absorption, by our tests."], "values": {"bulk_modulus_GPa": 90.6, "shear_modulus_GPa": 45.1, "young_modulus_GPa": 116, "poisson_ratio": 0.29, "elastically_stable": true, "elastic_constants_GPa": {"C11": 118, "C12": 58.3, "C13": 64.3, "C22": 144, "C23": 66.3, "C33": 196, "C44": 46.1, "C55": 51.3, "C66": 42.3}, "density_g_per_cm3": 3.08, "hydrostatic_bulk_modulus_GPa": 88.4, "bulk_modulus_bounds_GPa": [88.4, 92.8], "shear_modulus_bounds_GPa": [44.4, 45.9], "universal_anisotropy_index": 0.21, "bulk_over_shear_modulus": 2.01, "young_moduli_along_x_y_z_GPa": [85.6, 108, 151], "linear_compressibilities_along_x_y_z_per_TPa": [5.52, 3.79, 2.01], "longitudinal_sound_speed_km_per_s": 6.99, "transverse_sound_speed_km_per_s": 3.83, "mean_sound_speed_km_per_s": 4.27, "debye_temperature_K": 518, "minimum_lattice_thermal_conductivity_W_per_m_K": 1.4}, "structure": {"cell": {"a": 11.356, "b": 6.754, "c": 5.39}, "sites": [["Ca", "4a", 0, 0, 0], ["Ca", "4c", 0.2223, 0.25, 0.4929], ["Ti", "4c", 0.4038, 0.25, 0.9351], ["O", "4c", 0.0479, 0.25, 0.7152], ["O", "4c", 0.4071, 0.25, 0.2755], ["O", "8d", 0.1633, 0.5397, 0.2802]], "relaxed_in": "r²SCAN", "starting_structure": "a guess, made by putting other elements into another crystal's structure, and relaxing or resizing it with learned potentials"}, "ground_state": {"method": "r²SCAN", "program": "dft", "energy_above_hull_meV_per_atom": 0, "magnetic_order": "none"}, "run_times": {"this_property": ["r²SCAN relaxation in a fixed cell for the elastic constants, 7 runs (28 atoms, 48 k-points): from 11 s (1 step) to 34 s (4 steps) on 16 vCPUs, summing to 2.7 min."]}}